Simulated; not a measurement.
{"material": "I4/mcm CuAl₂(101) on C2/m Ga₂O₃(100)", "family": "metals on semiconductors and insulators", "design": {"substrate": "Ga2O3", "film": "CuAl2", "fit": 1}, "method": "One abrupt interface between two stoichiometric slabs in vacuum, at 0 K, with the film strained to the substrate. Indices are on the axes of each space group's standard setting. Each crystal was relaxed beforehand in r²SCAN+rVV10 in VASP. The learned potential PET-MAD ranked its faces and endings, and with D3 chose the arrangement, and but for magnetic metals and some other magnets set the film's thinning and inner displacements and each slab's far face, which DFT holds as they are. r²SCAN+rVV10 in our DFT code (PAW, 480 eV, dipole correction) relaxed up to 6 Å on each side of the interface, and the same atoms of each slab alone, for up to three pairs of endings. The values are those of the pair with the highest work of separation less the cost of its two cuts, which is the potential's less what the bare slabs gain in DFT. Band edges are those of the unstrained bulk crystals in HSE06, plus any spin–orbit shift from r²SCAN in VASP, lined up by the atoms' potentials in each slab's middle, and followed to the interface along any field there.", "check_against_measurements": {"summary": "The barriers were compared with published measurements on 249 pairs, whatever face was measured and with a pair's two barriers related by its measured gap, and were 0.45 eV off for electrons and 0.53 for holes (root mean square), with the largest misses on wide gaps. Their differences between two substrates under one metal beat predicting none, though for electrons only narrowly without the gaps of over 5 eV, but those between two metals on one substrate didn't: they were 0.44 eV off against 0.38, though 70% of those measured at 0.2 eV or more had the right sign. The works were compared with those of 62 pairs, mostly from liquid drops on ceramics or glass and then raised by 28% (the median by which the solid metals' calculated surface energies exceed their liquids' measured surface tensions), and were 0.76 J/m² too high on average, most of all on nitrides, SiC and diamond, and their differences were worse than predicting none (1.04 against 0.54 J/m²). The dipole is unchecked. Where two metals' barriers were calculated to differ by 0.65 eV or more, the measured difference was typically a third of that, so a ranking of metals is the calculation's, and may not hold in real contacts. The 25 electron barriers that were calculated at 0.6 eV or less, with 1.5 eV or more for holes, were 0.5 eV too low on average. About a fifth of the library was added after this comparison: most of its magnets, ordered alloys and semimetals, every crystal of over 24 atoms, and those with Pr, Nd or a noble gas. Eleven electron barriers with those metals, seven of them Cr's, were then 0.77 eV off, or 0.43 without Cr on BN, which was 2.2 eV too low. Three more were stopped unfinished.", "properties": {"electron barrier": {"bar": "missed, with an error in a change of substrate of 0.63 eV, against a bar of 0.40 and 1.31 for predicting no change", "least_change_taken_as_resolved": "0.65 eV"}, "hole barrier": {"bar": "missed, with an error in a change of substrate of 0.80 eV, against a bar of 0.40 and 1.71 for predicting no change", "least_change_taken_as_resolved": "0.8 eV"}}, "failed": {"a barrier's change between two metals on one substrate": "an error of 0.44 eV, against a bar of 0.40 and 0.38 for predicting no change", "work of separation": "an error in a change of 1.04 J/m², against a bar of 0.45 and 0.54 for predicting no change"}}, "known_limit": "Against measurements of liquid metals on crystals with a gap, this method's works of separation did worse than predicting no change. They are those of ideal, clean faces, and can be many times the measured ones, above all on diamond, SiC and nitrides. Our DFT code often warns that a k-mesh, which is shifted off Γ, lacks the crystal's symmetry. For 107 bulk crystals with that warning, the HSE06 gaps were within 0.1 eV of VASP's. Its effect on the slabs is untested.", "warnings": ["Nothing tests how far the two crystals would react in time, or whether this interface could be grown. Other faces, endings or oxygen contents can give very different values."], "caution": "Some of these results are doubtful; see the notes after them.", "substrate": {"formula": "Ga2O3", "space_group": "C2/m", "lattice_lengths_A": [12.235, 3.04, 5.807], "face": "(100)", "cells_in_the_ending": 1, "outer_planes_before_relaxing": "GaO₂, Ga at 1.0 Å, O₂ at 2.1 Å", "on_the_relaxed_bare_face": "each element's outermost atom lies at a depth of 0.0 Å for O and 0.3 Å for Ga", "hse06_gap_eV": 4.17, "r2scan_rvv10_gap_without_spin_orbit_coupling_eV": 2.97, "spin_orbit_coupling_included": true, "bare_ionisation_energy_eV": 8.13, "bare_electron_affinity_eV": 3.97}, "film": {"formula": "CuAl2", "space_group": "I4/mcm", "lattice_lengths_A": [5.99, 5.99, 4.791], "face": "(101)", "cells_in_the_ending": 1, "outer_planes_before_relaxing": "Al, Cu at 0.3 Å, Al at 0.7 Å, Al at 1.9 Å", "on_the_relaxed_bare_face": "each element's outermost atom lies at a depth of 0.0 Å for Al and 0.3 Å for Cu", "note": "The lattice lengths are the unstrained crystal's, and the bare levels the strained film's.", "bare_work_function_eV": 4.63}, "fit": "3 cells of CuAl₂(101) on 4 of Ga₂O₃(100), with [010] along [010], in 70.6 Å² and 223 atoms; the film is strained by +1.5% and +0.9% in the plane and −1.1% along its normal", "values": {"electron_barrier_eV": -0.11, "hole_barrier_eV": 4.28, "work_of_separation_J_per_m2": 0.89, "shortest_distance_across_A": 1.88, "interface_dipole_eV": 0.77}, "standard_errors": {"electron_barrier_eV": 0.2, "hole_barrier_eV": 0.2, "interface_dipole_eV": 0.2}, "definitions": {"electron_barrier_eV": "The substrate's conduction edge less the Fermi level.", "hole_barrier_eV": "The Fermi level less the substrate's valence edge.", "work_of_separation_J_per_m2": "The energy to part the interface into two relaxed slabs, with the film still strained.", "shortest_distance_across_A": "The shortest distance between an atom of the substrate and one of the film.", "interface_dipole_eV": "How far joining raises the film's levels against the substrate's, from where a common vacuum level puts them.", "standard_errors": "Rough allowances for tied endings, a field in a slab, charge in r²SCAN's bands or a semimetal's gap on the k-mesh. They aren't statistical, and leave out the method's own error."}, "search": ["the learned potential PET-MAD, with D3's dispersion, relaxed 32 placings, and has a work of separation of 1.13 J/m² for this one", "Ga₂O₃ ends, before relaxing and in one cell of its face, in GaO₂, Ga at 1.0 Å, O₂ at 2.1 Å", "CuAl₂ ends, before relaxing and in one cell of its face, in Al, Cu at 0.3 Å, Al at 0.7 Å, Al at 1.9 Å"], "other_endings": [], "bonding": "shortest distance across 1.88 Å (Al–O, the film's atom first); contacts within 1.17 times their covalent radii and 0.7 Å of both atoms' shortest: Al–O 7.1 per nm² at 1.88–2.17 Å, Cu–Ga 2.8 per nm² at 2.40–2.50 Å", "structure": {"cell_A": [[-6.079, 0.0, 0.0], [-3.04, -11.614, 0.0], [0.0, 0.0, 50.4]], "symbols": "O O Ga Ga O O Ga Ga O O O O Ga Ga O O Ga Ga O O O O Ga Ga O O Ga Ga O O O O Ga Ga O O Ga Ga O O O O Ga Ga O O Ga Ga O O O O Ga Ga O O Ga Ga O O O O Ga Ga O O Ga Ga O O O O Ga Ga O O Ga Ga O O O O Ga Ga O O Ga Ga O O O O Ga Ga O O Ga Ga O O O O Ga Ga O O Ga Ga O O O O Ga Ga O O Ga Ga O O O O Ga Ga O O Ga Ga O O O O Ga Ga O O Ga Ga O O O O Ga Ga O O Ga Ga O O O O Ga Ga O O Ga Ga O O Al Cu Al Al Cu Al Al Cu Al Al Cu Al Al Cu Al Al Cu Al Al Cu Al Al Cu Al Al Cu Al Al Cu Al Al Cu Al Al Cu Al Al Cu Al Al Cu Al Al Cu Al Al Cu Al Al Cu Al Al Cu Al Al Cu Al Al Cu Al Al Cu Al", "substrate_atoms": 160, "positions_from_the_learned_potential_A": [[-4.56, -4.59, 7.51], [-4.56, -1.28, 7.53], [-6.08, -0.03, 7.79], [-4.56, -2.94, 8.39], [-6.08, -2.95, 9.45], [-6.08, -5.81, 9.68], [-4.56, -0.04, 10.7], [-3.04, -2.85, 11.4], [-4.56, -1.65, 11.54], [-4.56, -4.23, 11.61], [-6.08, -3.06, 13.43], [-3.04, -5.67, 13.51], [-4.56, -4.45, 13.59], [-6.08, -1.47, 14.4], [-4.56, -1.51, 15.44], [-4.56, -4.32, 15.52], [-6.08, -4.36, 16.56], [-4.56, -1.38, 17.37], [-6.08, -0.16, 17.45], [-6.08, -2.77, 17.54], [-4.56, -1.6, 19.37], [-4.56, -4.21, 19.46], [-6.08, -3.0, 19.54], [-4.56, -0.01, 20.34], [-6.08, -0.05, 21.38], [-6.08, -2.86, 21.47], [-4.56, -2.91, 22.5], [-3.04, -5.73, 23.31], [-4.56, -4.51, 23.39], [-4.56, -1.31, 23.48], [-6.1, -0.17, 25.35], [-3.03, -2.73, 25.47], [-4.56, -1.54, 25.49], [-6.11, -4.38, 26.33], [-4.53, -4.37, 27.33], [-4.55, -1.43, 27.51], [-6.07, -1.38, 28.52], [-4.54, -4.49, 29.19], [-6.03, -2.99, 29.54], [-6.0, -5.67, 29.27], [-1.52, -4.59, 7.51], [-1.52, -1.28, 7.53], [-3.04, -0.03, 7.79], [-1.52, -2.94, 8.39], [-3.04, -2.95, 9.45], [-3.04, -5.81, 9.68], [-1.52, -0.04, 10.7], [-6.08, -2.85, 11.4], [-1.52, -1.65, 11.54], [-1.52, -4.23, 11.61], [-3.04, -3.06, 13.43], [-6.08, -5.67, 13.51], [-1.52, -4.45, 13.59], [-3.04, -1.47, 14.4], [-1.52, -1.51, 15.44], [-1.52, -4.32, 15.52], [-3.04, -4.36, 16.56], [-1.52, -1.38, 17.37], [-3.04, -0.16, 17.45], [-3.04, -2.77, 17.54], [-1.52, -1.6, 19.37], [-1.52, -4.21, 19.46], [-3.04, -3.0, 19.54], [-1.52, -0.01, 20.34], [-3.04, -0.05, 21.38], [-3.04, -2.86, 21.47], [-1.52, -2.91, 22.5], [-6.08, -5.73, 23.31], [-1.52, -4.51, 23.39], [-1.52, -1.31, 23.48], [-3.02, -0.17, 25.35], [-6.09, -2.74, 25.52], [-1.52, -1.53, 25.48], [-3.0, -4.36, 26.28], [-1.54, -4.37, 27.46], [-1.55, -1.43, 27.57], [-3.07, -1.48, 28.6], [-1.43, -4.46, 29.42], [-3.11, -3.16, 29.55], [-3.26, -5.99, 29.55], [-4.56, -10.4, 7.51], [-4.56, -7.09, 7.53], [-6.08, -5.84, 7.79], [-4.56, -8.75, 8.39], [-6.08, -8.76, 9.45], [-3.04, -0.01, 9.68], [-4.56, -5.85, 10.7], [-3.04, -8.66, 11.4], [-4.56, -7.46, 11.54], [-4.56, -10.04, 11.61], [-6.08, -8.87, 13.43], [-3.04, -11.47, 13.51], [-4.56, -10.26, 13.59], [-6.08, -7.27, 14.4], [-4.56, -7.32, 15.44], [-4.56, -10.13, 15.52], [-6.08, -10.17, 16.56], [-4.56, -7.18, 17.37], [-6.08, -5.97, 17.45], [-6.08, -8.58, 17.54], [-4.56, -7.41, 19.37], [-4.56, -10.02, 19.46], [-6.08, -8.8, 19.54], [-4.56, -5.82, 20.34], [-6.08, -5.86, 21.38], [-6.08, -8.67, 21.47], [-4.56, -8.71, 22.5], [-3.04, -11.53, 23.31], [-4.56, -10.32, 23.39], [-4.56, -7.12, 23.48], [-6.09, -5.93, 25.33], [-3.05, -8.55, 25.41], [-4.57, -7.34, 25.4], [-6.03, -10.17, 26.25], [-4.55, -10.22, 27.39], [-4.58, -7.23, 27.31], [-6.09, -7.23, 28.33], [-4.53, -9.9, 29.33], [-6.17, -8.83, 29.19], [-6.19, -11.43, 29.56], [-7.6, -10.4, 7.51], [-7.6, -7.09, 7.53], [-3.04, -5.84, 7.79], [-7.6, -8.75, 8.39], [-3.04, -8.76, 9.45], [-6.08, -0.01, 9.68], [-7.6, -5.85, 10.7], [-6.08, -8.66, 11.4], [-7.6, -7.46, 11.54], [-7.6, -10.04, 11.61], [-3.04, -8.87, 13.43], [-6.08, -11.47, 13.51], [-7.6, -10.26, 13.59], [-3.04, -7.27, 14.4], [-7.6, -7.32, 15.44], [-7.6, -10.13, 15.52], [-3.04, -10.17, 16.56], [-7.6, -7.18, 17.37], [-3.04, -5.97, 17.45], [-3.04, -8.58, 17.54], [-7.6, -7.41, 19.37], [-7.6, -10.02, 19.46], [-3.04, -8.8, 19.54], [-7.6, -5.82, 20.34], [-3.04, -5.86, 21.38], [-3.04, -8.67, 21.47], [-7.6, -8.71, 22.5], [-6.08, -11.53, 23.31], [-7.6, -10.32, 23.39], [-7.6, -7.12, 23.48], [-3.03, -5.94, 25.32], [-6.07, -8.57, 25.4], [-7.6, -7.35, 25.4], [-3.08, -10.17, 26.23], [-7.6, -10.27, 27.21], [-7.6, -7.15, 27.32], [-3.04, -7.31, 28.25], [-7.59, -10.1, 29.05], [-2.93, -8.85, 29.2], [-9.01, -11.43, 29.6], [-2.99, -1.53, 42.89], [-1.36, -3.32, 42.68], [-0.31, -0.99, 42.28], [-5.39, -11.11, 41.16], [-1.32, -4.95, 40.8], [-2.33, -2.64, 40.42], [-0.35, -1.14, 39.31], [-4.38, -10.38, 38.94], [-6.42, -4.16, 38.61], [-2.31, -2.68, 37.47], [-1.33, -0.32, 37.12], [-5.35, -1.83, 36.77], [-6.38, -4.24, 35.63], [-1.37, -1.86, 35.31], [-3.44, -11.06, 34.93], [-5.36, -1.84, 34.03], [-1.25, -3.41, 33.48], [-2.03, -1.14, 33.06], [-3.13, -11.38, 31.53], [-7.32, -4.99, 31.77], [-5.95, -2.87, 31.4], [-2.99, -9.27, 42.89], [-7.44, -11.06, 42.68], [-6.39, -8.73, 42.28], [-2.35, -7.23, 41.16], [-4.36, -1.08, 40.8], [-8.41, -10.38, 40.42], [-6.43, -8.88, 39.31], [-7.42, -6.51, 38.94], [-3.38, -0.29, 38.61], [-8.39, -10.42, 37.47], [-7.41, -8.06, 37.12], [-5.35, -9.57, 36.77], [-3.39, -0.33, 35.59], [-7.45, -9.62, 35.27], [-6.38, -7.26, 34.97], [-5.42, -9.59, 33.86], [-7.43, -11.11, 33.36], [-2.37, -8.9, 33.02], [-6.51, -7.3, 32.15], [-4.24, -1.35, 31.97], [-5.87, -11.01, 31.38], [-6.03, -5.4, 42.89], [-4.4, -7.19, 42.68], [-3.35, -4.86, 42.28], [-5.39, -3.36, 41.16], [-4.36, -8.82, 40.8], [-5.37, -6.51, 40.42], [-3.39, -5.01, 39.31], [-4.38, -2.64, 38.94], [-3.38, -8.03, 38.61], [-5.35, -6.55, 37.47], [-4.37, -4.19, 37.12], [-2.31, -5.7, 36.77], [-3.39, -8.08, 35.58], [-4.35, -5.75, 35.24], [-3.36, -3.4, 34.93], [-2.24, -5.75, 33.9], [-4.33, -7.29, 33.29], [-5.14, -4.92, 32.99], [-3.08, -3.38, 31.55], [-4.43, -9.08, 31.68], [-3.05, -6.52, 31.32]], "relaxed_positions_A": [[-4.56, -4.59, 7.51], [-4.56, -1.28, 7.53], [-6.08, -0.03, 7.79], [-4.56, -2.94, 8.39], [-6.08, -2.95, 9.45], [-6.08, -5.81, 9.68], [-4.56, -0.04, 10.7], [-3.04, -2.85, 11.4], [-4.56, -1.65, 11.54], [-4.56, -4.23, 11.61], [-6.08, -3.06, 13.43], [-3.04, -5.67, 13.51], [-4.56, -4.45, 13.59], [-6.08, -1.47, 14.4], [-4.56, -1.51, 15.44], [-4.56, -4.32, 15.52], [-6.08, -4.36, 16.56], [-4.56, -1.38, 17.37], [-6.08, -0.16, 17.45], [-6.08, -2.77, 17.54], [-4.56, -1.6, 19.37], [-4.56, -4.21, 19.46], [-6.08, -3.0, 19.54], [-4.56, -0.01, 20.34], [-6.08, -0.05, 21.38], [-6.08, -2.86, 21.47], [-4.56, -2.91, 22.5], [-3.04, -5.73, 23.31], [-4.56, -4.51, 23.39], [-4.56, -1.31, 23.48], [-6.09, -0.16, 25.32], [-3.03, -2.73, 25.44], [-4.56, -1.54, 25.51], [-6.11, -4.37, 26.34], [-4.53, -4.36, 27.31], [-4.55, -1.42, 27.49], [-6.07, -1.36, 28.53], [-4.55, -4.45, 29.2], [-6.03, -2.97, 29.52], [-6.01, -5.63, 29.22], [-1.52, -4.59, 7.51], [-1.52, -1.28, 7.53], [-3.04, -0.03, 7.79], [-1.52, -2.94, 8.39], [-3.04, -2.95, 9.45], [-3.04, -5.81, 9.68], [-1.52, -0.04, 10.7], [-6.08, -2.85, 11.4], [-1.52, -1.65, 11.54], [-1.52, -4.23, 11.61], [-3.04, -3.06, 13.43], [-6.08, -5.67, 13.51], [-1.52, -4.45, 13.59], [-3.04, -1.47, 14.4], [-1.52, -1.51, 15.44], [-1.52, -4.32, 15.52], [-3.04, -4.36, 16.56], [-1.52, -1.38, 17.37], [-3.04, -0.16, 17.45], [-3.04, -2.77, 17.54], [-1.52, -1.6, 19.37], [-1.52, -4.21, 19.46], [-3.04, -3.0, 19.54], [-1.52, -0.01, 20.34], [-3.04, -0.05, 21.38], [-3.04, -2.86, 21.47], [-1.52, -2.91, 22.5], [-6.08, -5.73, 23.31], [-1.52, -4.51, 23.39], [-1.52, -1.31, 23.48], [-3.02, -0.15, 25.32], [-6.09, -2.74, 25.49], [-1.52, -1.53, 25.52], [-3.0, -4.35, 26.29], [-1.54, -4.36, 27.43], [-1.55, -1.41, 27.54], [-3.07, -1.48, 28.6], [-1.45, -4.43, 29.43], [-3.1, -3.16, 29.51], [-3.27, -5.96, 29.55], [-4.56, -10.4, 7.51], [-4.56, -7.09, 7.53], [-6.08, -5.84, 7.79], [-4.56, -8.75, 8.39], [-6.08, -8.76, 9.45], [-3.04, -0.01, 9.68], [-4.56, -5.85, 10.7], [-3.04, -8.66, 11.4], [-4.56, -7.46, 11.54], [-4.56, -10.04, 11.61], [-6.08, -8.87, 13.43], [-3.04, -11.47, 13.51], [-4.56, -10.26, 13.59], [-6.08, -7.27, 14.4], [-4.56, -7.32, 15.44], [-4.56, -10.13, 15.52], [-6.08, -10.17, 16.56], [-4.56, -7.18, 17.37], [-6.08, -5.97, 17.45], [-6.08, -8.58, 17.54], [-4.56, -7.41, 19.37], [-4.56, -10.02, 19.46], [-6.08, -8.8, 19.54], [-4.56, -5.82, 20.34], [-6.08, -5.86, 21.38], [-6.08, -8.67, 21.47], [-4.56, -8.71, 22.5], [-3.04, -11.53, 23.31], [-4.56, -10.32, 23.39], [-4.56, -7.12, 23.48], [-6.09, -5.93, 25.31], [-3.05, -8.56, 25.37], [-4.57, -7.35, 25.42], [-6.04, -10.16, 26.26], [-4.54, -10.21, 27.36], [-4.58, -7.23, 27.3], [-6.1, -7.21, 28.33], [-4.54, -9.91, 29.33], [-6.17, -8.83, 29.15], [-6.16, -11.42, 29.55], [-7.6, -10.4, 7.51], [-7.6, -7.09, 7.53], [-3.04, -5.84, 7.79], [-7.6, -8.75, 8.39], [-3.04, -8.76, 9.45], [-6.08, -0.01, 9.68], [-7.6, -5.85, 10.7], [-6.08, -8.66, 11.4], [-7.6, -7.46, 11.54], [-7.6, -10.04, 11.61], [-3.04, -8.87, 13.43], [-6.08, -11.47, 13.51], [-7.6, -10.26, 13.59], [-3.04, -7.27, 14.4], [-7.6, -7.32, 15.44], [-7.6, -10.13, 15.52], [-3.04, -10.17, 16.56], [-7.6, -7.18, 17.37], [-3.04, -5.97, 17.45], [-3.04, -8.58, 17.54], [-7.6, -7.41, 19.37], [-7.6, -10.02, 19.46], [-3.04, -8.8, 19.54], [-7.6, -5.82, 20.34], [-3.04, -5.86, 21.38], [-3.04, -8.67, 21.47], [-7.6, -8.71, 22.5], [-6.08, -11.53, 23.31], [-7.6, -10.32, 23.39], [-7.6, -7.12, 23.48], [-3.04, -5.93, 25.3], [-6.08, -8.57, 25.37], [-7.6, -7.36, 25.42], [-3.07, -10.16, 26.24], [-7.6, -10.26, 27.21], [-7.61, -7.15, 27.31], [-3.06, -7.29, 28.27], [-7.6, -10.09, 29.07], [-2.94, -8.84, 29.2], [-9.03, -11.41, 29.59], [-2.99, -1.58, 42.93], [-1.35, -3.37, 42.73], [-0.31, -1.04, 42.33], [-5.38, -11.16, 41.2], [-1.31, -5.0, 40.84], [-2.32, -2.69, 40.46], [-0.34, -1.19, 39.35], [-4.37, -10.43, 38.99], [-6.42, -4.21, 38.65], [-2.3, -2.73, 37.51], [-1.33, -0.37, 37.16], [-5.34, -1.88, 36.81], [-6.39, -4.27, 35.68], [-1.35, -1.88, 35.33], [-3.39, -11.11, 34.96], [-5.32, -1.88, 34.02], [-1.22, -3.44, 33.52], [-2.06, -1.17, 33.08], [-3.13, -11.39, 31.6], [-7.29, -4.99, 31.75], [-5.97, -2.88, 31.41], [-2.99, -9.32, 42.93], [-7.43, -11.11, 42.73], [-6.39, -8.78, 42.33], [-2.34, -7.29, 41.2], [-4.35, -1.13, 40.84], [-8.4, -10.43, 40.46], [-6.42, -8.93, 39.35], [-7.41, -6.56, 38.99], [-3.38, -0.34, 38.65], [-8.38, -10.48, 37.51], [-7.41, -8.11, 37.16], [-5.34, -9.62, 36.81], [-3.38, -0.36, 35.64], [-7.43, -9.64, 35.29], [-6.39, -7.29, 34.98], [-5.36, -9.63, 33.87], [-7.37, -11.14, 33.4], [-2.35, -8.91, 33.03], [-6.48, -7.3, 32.16], [-4.24, -1.35, 31.94], [-5.85, -11.03, 31.39], [-6.02, -5.45, 42.93], [-4.39, -7.24, 42.73], [-3.35, -4.91, 42.33], [-5.38, -3.41, 41.2], [-4.35, -8.87, 40.84], [-5.36, -6.56, 40.46], [-3.38, -5.06, 39.35], [-4.37, -2.69, 38.99], [-3.38, -8.08, 38.65], [-5.34, -6.6, 37.51], [-4.37, -4.24, 37.16], [-2.3, -5.75, 36.81], [-3.38, -8.13, 35.61], [-4.35, -5.77, 35.27], [-3.34, -3.43, 34.96], [-2.24, -5.77, 33.89], [-4.31, -7.31, 33.34], [-5.13, -4.94, 33.02], [-3.1, -3.42, 31.66], [-4.43, -9.06, 31.67], [-3.06, -6.5, 31.34]], "largest_force_eV_per_A": 0.02}, "notes_on_the_results": {"warnings": ["The Fermi level has reached r²SCAN's own conduction band, whose carriers hold it back, so the barriers are less sure. The edges are read just behind the relaxed atoms.", "A negative barrier's size isn't reliable, since the edges were corrected after the charge had settled, and the k-mesh misses the band's extremum. It means that there is little or no barrier, and that the other is about the gap."]}, "run_times": ["structure search with the learned potential PET-MAD and D3 (223 atoms): 841 s on 16 vCPUs (AMD EPYC).", "r²SCAN+rVV10 potentials and edges of a bulk crystal in our DFT code (10 atoms): 6 s on 16 vCPUs (AMD EPYC).", "HSE06 band edges of a bulk crystal in our DFT code (10 atoms): 10 s on 16 vCPUs (AMD EPYC).", "r²SCAN+rVV10 relaxation of a slab in our DFT code, 3 runs (63 to 223 atoms): 75 to 863 s each on 16 vCPUs (AMD EPYC, Intel Xeon).", "r²SCAN+rVV10 single point of a slab in our DFT code (223 atoms): 596 s on 60 vCPUs (Intel Xeon).", "r²SCAN+rVV10 single point of a slab in our DFT code, 2 runs (63 to 160 atoms): 71 to 485 s each on 16 vCPUs (Intel Xeon)."]}